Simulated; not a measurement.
{"interface": "coincidence interface of Ir(111) with Al-terminated α-Al2O3(0001)", "series": ["Clean interfaces of Ir(111) with liners and caps", "Clean interfaces of conductors with Al-terminated α-Al2O3(0001)"], "method": "Plane-wave PAW r²SCAN, at 0 K, with a smooth cutoff centred on 570 eV. The cell is a slab of 152 atoms and 77 Å², with one interface, a dipole correction and 10 Å of vacuum (13 Å in its single points). Its outer faces are bare and free, since a second interface, or a face of the oxide that is held as cut, trades charge with the first across so thin an oxide. The wire, Ir, has its own lattice, and its partner is strained to fit. All atoms were relaxed with 3×3 k-points in the plane and 0.25 eV of Gaussian smearing. The works are from single points with 5×5 k-points and 0.2 eV, extrapolated to no smearing, each with a search for lower electronic states, magnetic ones included. A parted cell has 13 Å of vacuum at its cut and 10 Å between its outer faces, and was shaken and relaxed, with one atom of each slab held. No reconstruction of a bare face was searched for. r²SCAN+rVV10, PBEsol and RPBE are single points on those structures, scaled to their own volumes of Ir.", "search": "The learned potentials PET-MAD-XS and PET-MAD proposed forms of a slab, in four independent searches. They made 128 relaxations and 192 short anneals, over translations of one crystal and over the number of Ir atoms at the interface. DFT's low forms then had 20 anneals of 20 or 40 ps on another learned potential. Those forms include 4 from our other searches of this interface, which had the oxide's back face held as cut, or a thicker oxide. The orientation and the partner's termination were chosen, and not searched. The interface was kept sharp, so mixing and reaction weren't tried. r²SCAN relaxed 19 of the forms. The lowest (on the finer mesh, where several were close), or a more symmetric one within 0.03 eV of it, was given the wire's other layers, shaken and relaxed again. So was its nearest rival, and the choice was made again among those.", "known_errors": "The wire's thickness wasn't tested. A real liner is often amorphous, off its formula or mixed with the wire, and a small cell has no widely spaced misfit dislocations.", "lab_check": "This sort missed its lab check, of works of adhesion. Differences between pairs were off by 1.35 J/m², or 143% of their measured size. Ours was the weakest of the one to three interfaces that we calculated for a pair. Those are at 0 K, and their bare faces can be far more reactive than real ones, while most measurements were made hot.", "works": {"about": "The work of adhesion parts the two materials, and leaves a perfect face of Ir. It's also the work of separation. The last work parts the wire itself, and leaves its 12 nearest atoms in the cell on the partner, in the nearest minimum.", "work_of_adhesion_J_m2": {"r²SCAN": 1.23, "r²SCAN+rVV10": 1.76, "PBEsol": 1.25, "RPBE": 0.57}, "work_of_parting_within_the_wire_J_m2": {"r²SCAN": 5.02, "r²SCAN+rVV10": 5.87, "PBEsol": 5.52, "RPBE": 4.07}, "weaker_cut_by_the_works_of_separation_and_of_parting": {"between the materials": ["r²SCAN", "r²SCAN+rVV10", "PBEsol", "RPBE"]}}, "r²SCAN": {"surface_cells_of_wire_and_partner": [3, 1], "angle_between_their_shortest_lattice_vectors_deg": 30.0, "wire_strain_percent": 0, "partner_principal_strains_percent": [-1.1, -1.1], "wire_thickness_A": 11.0, "partner_thickness_A": 7.2, "wire_atoms_in_a_full_layer": 12, "wire_atoms_added_at_the_interface": 0, "wires_outer_layers": [{"atoms": 12, "spacing_from_the_partners_first_layer_A": 2.04}], "pairs_across_the_interface": {"Ir-Al": {"shortest_A": 2.61, "within_3.14_A": {"pairs_per_nm2": 15.6, "mean_A": 2.61}}, "Ir-O": {"shortest_A": 2.55}}, "thicknesses": "They're between each material's outermost atoms.", "layers": {"the wire's first layer": {"Ir": {"atoms": 12, "bader_charge_e": -0.15, "range_of_heights_A": 0.0}}, "the partner's first layer": {"Al": {"atoms": 4, "bader_charge_e": 2.52, "range_of_heights_A": 0.0}}, "the wire's middle": {"Ir": {"atoms": 24, "bader_charge_e": -0.01}}, "the partner's middle": {"Al": {"atoms": 8, "bader_charge_e": 2.6}, "O": {"atoms": 24, "bader_charge_e": -1.73}}}, "work_functions_of_the_bare_faces_eV": {"wire": 5.54}, "sum_of_the_sizes_of_the_atoms_moments_muB": {"joined, with its bare outer faces": 0.0, "parted between the materials": 0.0, "parted within the wire": 1.5}, "with_more_or_fewer_of_the_wires_atoms": {"about": "These are on the relaxations' mesh, with atoms taken from or given to bulk Ir. The search's slabs have only about 8 Å of the wire, with a free face, and could slide and rebuild."}}, "structure": {"about": "The slab's repeat, relaxed in r²SCAN, in Å. The interface is at z = 15.13, with the wire below it, and x is the wire's [-101].", "cell": [[4.078, 2.354, 0.0], [-4.078, 2.354, 0.0], [0.0, 0.0, 30.261]], "atoms": ["Ir -1.360 0.786 3.097", "Ir 1.356 0.785 3.097", "Ir -0.003 3.143 3.097", "Ir 1.357 2.356 5.267", "Ir -1.362 2.356 5.269", "Ir -0.002 0.002 5.272", "Ir -2.721 1.571 7.477", "Ir -0.003 1.572 7.477", "Ir 2.716 1.571 7.477", "Ir -1.361 0.786 9.712", "Ir 1.356 0.785 9.712", "Ir -0.003 3.142 9.712", "Ir 1.357 2.356 11.893", "Ir -1.362 2.356 11.901", "Ir -0.002 0.002 11.932", "Ir 1.411 3.893 14.112", "Ir -0.001 1.634 14.112", "Ir 2.661 1.541 14.112", "Al -0.002 0.002 16.150", "O 1.411 3.851 16.660", "O 0.035 1.655 16.660", "O 2.625 1.562 16.660", "Al -1.362 2.356 17.561", "Al 1.357 2.356 17.831", "O -1.366 0.894 18.812", "O -0.093 3.084 18.812", "O -2.626 3.091 18.812", "Al -0.002 0.002 19.683", "Al -1.362 2.356 20.131", "O -0.006 1.468 21.012", "O -1.271 3.974 21.012", "O -2.809 1.626 21.012", "Al 1.357 2.356 22.017", "Al -0.002 0.002 22.281", "O 1.289 0.871 23.173", "O 2.677 3.040 23.173", "O 0.105 3.158 23.173", "Al -1.362 2.356 23.349"]}, "run_times": ["r²SCAN relaxation of a bulk crystal, in the DFT code, 2 runs (4 to 30 atoms): 11 to 16 s each on 8 vCPUs (AMD EPYC).", "search for the interface's forms with the learned potentials PET-MAD-XS and PET-MAD, 4 runs (128 atoms): 667 to 1,237 s each on 16 vCPUs (AMD EPYC, Intel Xeon).", "r²SCAN relaxation, in the DFT code, 12 runs (127 to 152 atoms): 58 to 2,222 s each on 32 vCPUs (AMD EPYC, Intel Xeon).", "r²SCAN relaxation, in the DFT code, 11 runs (127 to 152 atoms): 10 to 23 s each on one H100.", "anneals by molecular dynamics, and relaxations with a learned potential, and not DFT, 3 runs (128 atoms): 205 to 809 s each on one shared H100.", "r²SCAN single point, in the DFT code, 5 runs (128 to 152 atoms): 9 to 49 s each on one H100.", "r²SCAN+rVV10 relaxation of a bulk crystal, in the DFT code (4 atoms): 14 s on 8 vCPUs (AMD EPYC).", "r²SCAN+rVV10 single point, in the DFT code, 2 runs (152 atoms): 46 to 51 s each on one H100.", "PBEsol relaxation of a bulk crystal, in the DFT code (4 atoms): 13 s on 8 vCPUs (AMD EPYC).", "PBEsol single point, in the DFT code (152 atoms): 32 s on one H100.", "RPBE relaxation of a bulk crystal, in the DFT code (4 atoms): 10 s on 8 vCPUs (AMD EPYC).", "RPBE single point, in the DFT code, 2 runs (152 atoms): 23 to 27 s each on one H100.", "r²SCAN single point, in the DFT code, 2 runs (152 atoms): 715 to 5,760 s each on 32 vCPUs (AMD EPYC).", "PBEsol single point, in the DFT code, 2 runs (152 atoms): 370 to 1,045 s each on 32 vCPUs (Intel Xeon).", "r²SCAN+rVV10 single point, in the DFT code (152 atoms): 7,257 s on 32 vCPUs (Intel Xeon).", "RPBE single point, in the DFT code (152 atoms): 1,312 s on 32 vCPUs (Intel Xeon)."]}